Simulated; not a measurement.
{"title": "Diffusion of Ga through NbC, as an interstitial", "series": ["Ga in conducting carbides, between the sites", "Guests in NbC, between the sites"], "method": "Plane-wave PAW DFT in our DFT code, in a neutral periodic cell of the ideal crystal, of fixed size, at 0 K, with no zero-point energy or spin–orbit coupling. The learned potential PET-OMat-S 1.0 proposed starting structures, and gives none of the values. r²SCAN relaxed them with quicker settings: a 2×2×2 k-mesh, a smearing of 0.2 eV, coarser grids, larger cores for a host's late metals, and plane waves that fade out around 390 eV. r²SCAN's energies are single points at those structures, on a 5×5×5 mesh (interpolated from a coarser one) with that cutoff at 390 eV and a search for lower electronic and magnetic states, and are extrapolated from a smearing of 0.1 eV to none. PBEsol, RPBE and optB86b-vdW gave single points on the coarse mesh, with spin only where r²SCAN has moments and with those structures stretched to each one's own lattice, and take r²SCAN's correction for the mesh.", "search": "The potential found 9 forms and tried 49 paths between them. r²SCAN then made 11 relaxations, screened the saddles that could matter by single points, and made 1 climbing-image elastic band, from bent starts. No saddle's vibrations were calculated. The search lets the guest push out a host atom that stays near, but adds no other defect to the ideal crystal. This is diffusion through the perfect lattice, while in a real film grain boundaries are often much faster.", "definitions": "The migration barrier is the highest saddle of the lowest path found on which the guest can travel without end, over the defect's lowest form. The highest saddle over the guest's own element is the solution energy plus the barrier. The guest comes from orthorhombic (α) Ga. The host's formation energy takes its carbon from diamond. A relaxation volume is by how much the defect would swell a free crystal, and directions are on the conventional cell's three axes.", "known_errors": "Interstitials' barriers in compounds haven't been checked against measurements. In tests, a final mesh 1.6 times as dense moved 9 barriers by 0.01 eV on average (0.4% of their size, and 0.03 eV at most), and 21 vacancies' formation energies by 0.03 eV on average (1.4% of their size, and 0.13 eV at most). Cells of twice the size moved 14 barriers by 0.09 eV on average (3.0% of their size, and 0.39 eV at most), and 12 vacancies' formation energies by 0.07 eV on average (2.3% of their size, and 0.29 eV at most). VASP in our DFT code's place moved 7 barriers by 0.01 eV on average (0.3% of their size, and 0.02 eV at most), and 4 vacancies' formation energies by 0.01 eV on average (0.3% of their size, and 0.02 eV at most). The search can miss a lower path or form. Of 53 routes that a test searched again, twice as hard and with other potentials, 4 ended with a saddle or a resting form over 0.1 eV lower, and 2 with one that much higher, by up to 23% of the barrier. ", "host": {"name": "NbC", "structure": "rock salt", "space_group": "Fm-3m (225)", "r²SCAN lattice constants, Å": [4.482, 4.482, 4.482], "r²SCAN bulk modulus, GPa": 311, "supercell": "128 sites, at least 12.68 Å from their images", "formation energy, eV per atom": {"r²SCAN": -0.69, "PBEsol": -0.63, "RPBE": -0.61, "optB86b-vdW": -0.65}, "r²SCAN mean Bader charges, e": {"Nb": 1.85, "C": -1.85}, "r²SCAN chemical potentials, in eV from the pure elements'": {"Nb-rich (where C vacancies cost nothing)": {"Nb": -1.32, "C": -0.06}, "C-rich": {"Nb": -1.38, "C": 0.0}}}, "values": {"migration barrier, eV": {"r²SCAN": 2.55, "PBEsol": 3.09, "RPBE": 2.76, "optB86b-vdW": 2.82}, "solution energy, eV": {"r²SCAN": 7.56, "PBEsol": 7.2, "RPBE": 7.32, "optB86b-vdW": 7.39}, "highest saddle over the guest's own element, eV": {"r²SCAN": 10.11, "PBEsol": 10.29, "RPBE": 10.08, "optB86b-vdW": 10.21}, "directions": "That barrier is for travel in all three dimensions.", "with the guest never resting on a host atom's site": {"lowest such form over the lowest of all, eV": {"r²SCAN": 0.22, "PBEsol": 0.75, "RPBE": 0.59, "optB86b-vdW": 0.57}, "migration barrier from that form, eV": {"r²SCAN": 2.33, "PBEsol": 2.35, "RPBE": 2.17, "optB86b-vdW": 2.25}}, "agreement": "r²SCAN, PBEsol, RPBE and optB86b-vdW put the migration barrier from 2.55 to 3.09 eV, a spread of 21% of r²SCAN's value."}, "rates": {"about": "Each is log₁₀ of a rate in s⁻¹, as ν exp(−E/kT) with that functional's energy. ν is 5.6 THz, the frequency in a sine-shaped well of the limiting hop's r²SCAN height, length and mass. That leaves out the entropy and the number of equivalent hops, which can add two or more decades, and an error of 0.1 eV is 0.75 decades at 400 °C.", "one interstitial's passages over the highest saddle": {"100 °C": {"r²SCAN": -21.7, "PBEsol": -29.0, "RPBE": -24.5, "optB86b-vdW": -25.3}, "400 °C": {"r²SCAN": -6.3, "PBEsol": -10.4, "RPBE": -7.9, "optB86b-vdW": -8.4}, "800 °C": {"r²SCAN": 0.8, "PBEsol": -1.8, "RPBE": -0.2, "optB86b-vdW": -0.5}}}, "the lowest form, in r²SCAN": {"form": "The guest is on a site of C, 0.06 Å from its centre. An atom of C (1.9 Å from the guest) lies off the sites, 1.42 Å from an atom of C.", "guest's nearest atoms' distances, Å": {"C": [1.94], "Nb": [2.44, 2.46, 2.46, 2.47, 2.51, 2.51]}, "guest's Bader charge, e": -0.41, "guest's Bader volume, Å³": 13.7, "guest's moment, μB": 0.0, "relaxation volume, Å³": 19.5, "atoms around the guest (x y z from it, Å)": "C 0.73 -1.27 -1.27; Nb -2.43 0.06 0.06; Nb 0.02 2.46 0.05; Nb 0.03 0.05 2.46; Nb 2.47 -0.05 -0.05; Nb -0.09 -2.49 0.25; Nb -0.09 0.25 -2.49; C 0.04 -2.15 -2.15; C -2.24 -2.23 0.06; C -2.24 0.06 -2.23; C -2.23 0.04 2.28; C -2.23 2.28 0.04; C 0.03 2.27 2.27; C 2.28 2.27 0.03; C 2.28 0.03 2.27; C 0.01 2.35 -2.24; C 0.01 -2.24 2.35; C 2.36 0.12 -2.31; C 2.36 -2.31 0.12"}, "the highest saddle, in r²SCAN": {"on a hop in which": "the guest moves 2.24 Å", "guest's nearest atoms' distances, Å": {"C": [1.83, 1.83], "Nb": [2.24, 2.24]}, "guest's Bader charge, e": 0.73, "guest's Bader volume, Å³": 9.1, "guest's moment, μB": 0.0, "relaxation volume, Å³": 21.5, "atoms around the guest (x y z from it, Å)": "C -1.30 0.00 1.29; C 1.29 0.00 -1.30; Nb 1.58 -0.01 1.58; Nb -1.58 0.01 -1.59; C 1.15 2.17 1.15; C 1.15 -2.18 1.15; C -1.16 -2.18 -1.16; C -1.16 2.19 -1.16; Nb -1.16 -2.29 1.16; Nb -1.17 2.29 1.15; Nb 1.15 2.29 -1.17; Nb 1.16 -2.29 -1.17"}, "path": {"about": "Energies here are r²SCAN's with the quicker settings, over form A, which is the lowest with the final ones. These hops can be repeated without end, and each round advances the guest by 2.24 Å along [0 0 1] on average.", "forms": {"A": {"energy, eV": 0.0, "form": "The guest is on a site of C, 0.06 Å from its centre. An atom of C (1.9 Å from the guest) lies off the sites, 1.42 Å from an atom of C."}, "B": {"energy, eV": 0.24, "form": "The guest lies off the sites, 1.94 Å from the nearest."}}, "hops": [{"from": "B", "to": "B", "in which": "the guest moves 2.24 Å", "top, eV": 2.53}]}, "notes_on_the_results": {"doubts": ["In PBEsol and RPBE, unlike r²SCAN, this ideal crystal would gain by forming vacancies or its elements at any chemical potentials, so they have no values at the limits. In PBEsol that may come only from a slight distortion of the perfect supercell."]}, "run_times": ["r²SCAN relaxation of the perfect supercell, in our DFT code (128 atoms): 99 s on 16 vCPUs (AMD EPYC).", "r²SCAN single points at the full cutoff, on the fine mesh with a search for lower electronic states, and on the coarse mesh, in our DFT code (128 atoms): 658 s on 16 vCPUs (AMD EPYC).", "single points in PBEsol, RPBE, optB86b-vdW, in our DFT code (128 atoms): 96 s on 8 vCPUs (AMD EPYC).", "relaxations of a reference crystal or molecule in each functional, in our DFT code, 8 runs (1 to 8 atoms): 4 to 217 s each on 8 vCPUs (AMD EPYC, Intel Xeon).", "a search for forms and paths with the learned potential PET-OMat-S 1.0, which only proposes structures (129 atoms): 732 s on 8 vCPUs (AMD EPYC).", "a stretch of the search for the lowest path, which is many r²SCAN relaxations and elastic bands, in our DFT code (129 atoms): 66 s on one H100.", "r²SCAN single points at the full cutoff, on the fine mesh with a search for lower electronic states, and on the coarse mesh, in our DFT code, 4 runs (129 atoms): 26 to 39 s each on one H100.", "single points in PBEsol, RPBE, optB86b-vdW, in our DFT code (129 atoms): 29 s on one H100."]}